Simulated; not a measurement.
{"formula": "BaTa12S16", "space_group": "Cm", "property": "Bader charges", "method": {"name": "r²SCAN, with Bader's analysis of the density", "program": "our DFT code", "known_error": "In our tests on over 100 crystals, our DFT code's and VASP's mean charges of an element differed by 0.01 e in the median, and by about 0.3 e at most, in perchlorates, where our DFT code's match a calculation with all the electrons."}, "notes": ["Sites are numbered by element in the order of the structure's list, and are given only where an element's atoms differ by 0.05 e or more.", "A Bader charge is not an oxidation state: in a salt it's usually smaller, and in an alloy it also counts how the atoms share the space.", "Our own script averages the atoms' charges, and gives any maximum of the density on a bond between two like atoms of a non-metal or metalloid to those atoms.", "Electrons between the atoms, as in an electride, count as an atom's unless the density has a maximum there.", "The values leave out spin–orbit coupling."], "caution": "The crystal's structure or ground state is in some doubt; see the notes after the results.", "structure": {"cell": {"a": 19.304, "b": 6.715, "c": 9.649, "beta": 120.01}, "sites": [["Ba", "2a", -0.0004, 0, -0.0009], ["Ta", "2a", 0.0539, 0, 0.4812], ["Ta", "2a", 0.1879, 0, 0.8902], ["Ta", "2a", 0.2593, 0, 0.6253], ["Ta", "2a", 0.5542, 0, 0.482], ["Ta", "2a", 0.6864, 0, 0.8903], ["Ta", "2a", 0.7579, 0, 0.6227], ["Ta", "4b", 0.2438, 0.2548, 0.3788], ["Ta", "4b", 0.3098, 0.2453, 0.1064], ["Ta", "4b", 0.446, 0.2499, 0.5105], ["S", "2a", 0.0301, 0, 0.7097], ["S", "2a", 0.1452, 0, 0.3487], ["S", "2a", 0.3268, 0, 0.9383], ["S", "2a", 0.3329, 0, 0.3328], ["S", "2a", 0.5295, 0, 0.7109], ["S", "2a", 0.6428, 0, 0.3449], ["S", "2a", 0.8248, 0, 0.9392], ["S", "2a", 0.8336, 0, 0.3309], ["S", "4b", 0.1666, 0.2497, 0.6653], ["S", "4b", 0.1701, 0.2506, 0.0582], ["S", "4b", 0.3595, 0.2498, 0.658], ["S", "4b", 0.4702, 0.2486, 0.2794]], "relaxed_in": "r²SCAN", "starting_structure": "a guess, made by putting other elements into another crystal's structure, and relaxing or resizing it with learned potentials"}, "values": {"mean_charges_e": {"Ba": 1.59, "Ta": 1.43, "S": -1.17}, "charges_of_unlike_sites_e": {"S1": -1.16, "S2": -1.17, "S3": -1.08, "S4": -1.32, "S5": -1.09, "S6": -1.08, "S7": -1.17, "S8": -1.32, "S9": -1.31, "S10": -1.13, "S11": -1.13, "S12": -1.13}, "mean_basin_volumes_Å3": {"Ba": 28.6, "Ta": 13.4, "S": 21.6}}, "ground_state": {"method": "r²SCAN", "program": "our DFT code", "energy_above_hull_meV_per_atom": 29, "magnetic_order": "none"}, "notes_on_the_results": {"notes": ["The remaining notes are on the crystal's structure and ground state.", "The ground state's bands, in r²SCAN, touch or overlap only slightly, and that functional can close a real gap."]}, "run_times": {"this_property": ["Our DFT code, r²SCAN single point with Bader charges (29 atoms, 200 k-points): 52 s on 16 vCPUs (AMD EPYC)."]}}